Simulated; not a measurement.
{"series": "Wet etching by F⁻, with 6 further water molecules: Si(OH)₃ bound to another Si through O", "what_changes": "the group that leaves", "about": "These values are gathered from the members' own records, and the series may have further members that aren't given here. A pair of members is compared in the methods that have both. The methods disagree on it if two put it in opposite orders, each by more than any stated margin, and it's otherwise too close to tell if one is within that margin. Signs are counted likewise. A percentage is null where the mean size is within the margin. Agreement between methods doesn't show that they're right.", "quantities": [{"quantity": "the free-energy barrier at 25 °C, in kJ/mol, as the largest rise from the separate reactants, their complex or an intermediate", "methods_and_checks": ["Each cluster is a free molecule, whose name gives the bond that breaks after a dash, or as atoms 1 and 2 of its SMILES, and one step's rate isn't a film's etch rate. The functionals' values are def2-TZVPD single points by PySCF 2.15.1, in SMD water unless another continuum is named, on B3LYP-D4's structures, which a learned potential proposed, and with B3LYP-D4's vibrations. Any CCSD(T) is Psi4 1.11's DLPNO, with MP2's correction to the basis limit and ωB97M-V's solvation. The separate reactants are the cluster alone, and the etchant with its waters, each at 1 mol/L but for water, which is pure. Every method's barrier is along the path whose top is the lowest found by ωB97M-V, though it may start from a minimum beside that path, and every method's highest free energy is on that same path, which needn't be the lowest by the other methods. These calculations missed their check against measurements. ωB97M-V's barriers are 13 kJ/mol (17%) off on average for molecules in water, and order 49 of 53 clearly different pairs rightly, but its differences are about as far off as the measured ones are large. Against films' etch rates it's 27 kJ/mol (30%) off for Si, Ge and their compounds, and 44 (54%) too low for metals' oxides. It orders only 24 of 35 clear pairs of films rightly, and wrongly makes nitride faster than silica in dilute HF, and Ge slower than Si in H₂O₂."], "members": [{"member": "Si(OH)₃–OSiH₃", "note": "Associative.", "ωB97M-V": 75.9, "PBE0-D3(BJ)": 70.4, "r²SCAN-D4": 62.8, "ωB97M-V in C-PCM": 62.3}, {"member": "Si(OH)₃–OSi(OH)₃", "note": "Associative.", "ωB97M-V": 53.9, "PBE0-D3(BJ)": 65.7, "r²SCAN-D4": 59.5, "LC-ωPBE-D3(BJ)": 63.9, "ωB97M-V in C-PCM": 61.3}]}, {"quantity": "the path's highest free energy above the separate reactants at 25 °C, in kJ/mol", "methods_and_checks": ["Each cluster is a free molecule, whose name gives the bond that breaks after a dash, or as atoms 1 and 2 of its SMILES, and one step's rate isn't a film's etch rate. The functionals' values are def2-TZVPD single points by PySCF 2.15.1, in SMD water unless another continuum is named, on B3LYP-D4's structures, which a learned potential proposed, and with B3LYP-D4's vibrations. Any CCSD(T) is Psi4 1.11's DLPNO, with MP2's correction to the basis limit and ωB97M-V's solvation. The separate reactants are the cluster alone, and the etchant with its waters, each at 1 mol/L but for water, which is pure. Every method's barrier is along the path whose top is the lowest found by ωB97M-V, though it may start from a minimum beside that path, and every method's highest free energy is on that same path, which needn't be the lowest by the other methods. These calculations missed their check against measurements. ωB97M-V's barriers are 13 kJ/mol (17%) off on average for molecules in water, and order 49 of 53 clearly different pairs rightly, but its differences are about as far off as the measured ones are large. Against films' etch rates it's 27 kJ/mol (30%) off for Si, Ge and their compounds, and 44 (54%) too low for metals' oxides. It orders only 24 of 35 clear pairs of films rightly, and wrongly makes nitride faster than silica in dilute HF, and Ge slower than Si in H₂O₂."], "members": [{"member": "Si(OH)₃–OSiH₃", "ωB97M-V": 75.9, "PBE0-D3(BJ)": 70.4, "r²SCAN-D4": 62.8, "ωB97M-V in C-PCM": 62.3}, {"member": "Si(OH)₃–OSi(OH)₃", "ωB97M-V": 53.3, "PBE0-D3(BJ)": 50.0, "r²SCAN-D4": 41.7, "LC-ωPBE-D3(BJ)": 63.9, "ωB97M-V in C-PCM": 42.2}]}]}